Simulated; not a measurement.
{"formula": "RaFeN3", "space_group": "Cmcm", "property": "magnetic ground state among collinear orders", "method": {"name": "r²SCAN", "program": "dft", "known_error": "On insulators without a U in our tests, it told rightly whether a magnet has a net moment or is an antiferromagnet in 124 of 135, missed measured ordered moments by 0.4 μB on average, and gave an order to 9 of 22 that really have none."}, "notes": ["The moments are spins alone, and a site's is that within a sphere whose radius is about 0.4 of its atom's shortest bond.", "A label such as N2 counts that element's sites, in the structure's order.", "The values with spin–orbit coupling rest on a further run, with no atom moved and the spins started along c. All the others leave it out.", "Nearly all the compounds of Ra from which the hull is built are copies of like elements' compounds, so a missing competing phase is likelier than usual."], "caution": "Some of these results are doubtful; see the notes after them.", "structure": {"cell": {"a": 4.206, "b": 12.94, "c": 5.89}, "sites": [["Ra", "4c", 0, 0.377, 0.25], ["Fe", "4c", 0, 0.0834, 0.25], ["N", "4a", 0, 0, 0], ["N", "8g", 0.1466, 0.6724, 0.25]], "relaxed_in": "r²SCAN", "starting_structure": "a guess, made by putting other elements into another crystal's structure, with its cell estimated from like compounds, by learned potentials and a fit to DFT's volumes"}, "values": {"magnetic_order": "antiferromagnetic", "kind_of_order_is_decided_in_this_method": true, "net_moment_μB_per_formula_unit": 0.0, "site_moments_μB": {"Fe": [2.51, -2.51], "N2": [0.15, -0.15]}, "with_spin_orbit": {"sizes_of_spin_moments_μB": {"Fe": 2.51, "N": {"from": 0.0, "to": 0.15}}}, "without_it_on_the_same_k_points": {"sizes_of_spin_moments_μB": {"Fe": 2.51, "N": {"from": 0.0, "to": 0.15}}}, "list_of_orders": [{"order": "spins opposed in all of the Fe–Fe pairs at 3.73 Å, none at 4.20 Å, half at 5.61 Å and all at 6.83 Å", "energy_meV_per_magnetic_atom": -387}, {"order": "the ground state's order (spins opposed in all of the Fe–Fe pairs at 3.73 Å, none at 4.20 Å, all at 5.61 Å and none at 6.83 Å)", "energy_meV_per_magnetic_atom": -386}, {"order": "spins opposed in half of the Fe–Fe pairs at 3.73 Å, none at 4.20 Å, half at 5.61 Å and all at 6.83 Å", "energy_meV_per_magnetic_atom": -204}, {"order": "spins opposed in half of the Fe–Fe pairs at 3.73 Å, none at 4.20 Å, half at 5.61 Å and none at 6.83 Å", "energy_meV_per_magnetic_atom": -203}, {"order": "parallel spins", "energy_meV_per_magnetic_atom": 0}]}, "ground_state": {"method": "r²SCAN", "program": "dft", "energy_above_hull_meV_per_atom": 0}, "notes_on_the_results": {"notes": ["By their coarse meshes of k-points, the list's energies can be several meV off.", "Spins are opposed in all of the Fe–Fe pairs at 3.65 Å and in none at 4.21 Å. The spins form alternating (001) layers, 2.9 Å apart. The pairs that N bridges at over 140° are Fe–N–Fe at 3.65 Å (180°), all opposed.", "This is the lowest state found from ten collinear starts. The list's distances and energies, per Fe, are from rougher runs with fewer k-points, on the structure relaxed from parallel spins. With the two compared states relaxed and with the full k-points, this state lies 412 meV per Fe below parallel spins. The order that is lowest in the list ends 0.6 meV per Fe above this one. The list leaves out further states, from −1.5 up. In the list, the state at 0 is a metal.", "Without a U, the gap in r²SCAN of a compound with moments on an open d shell can be several times too narrow."]}}